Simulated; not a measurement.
{"formula": "Sc4As3Te", "space_group": "P6_3/mmc", "property": "Bader charges", "method": {"name": "r²SCAN, with Bader's analysis of the density", "program": "our DFT code", "known_error": "In our tests on over 100 crystals, our DFT code's and VASP's mean charges of an element differed by 0.01 e in the median, and by about 0.3 e at most, in perchlorates, where our DFT code's match a calculation with all the electrons."}, "notes": ["A Bader charge is not an oxidation state: in a salt it's usually smaller, and in an alloy it also counts how the atoms share the space.", "Our own script averages the atoms' charges, and gives any maximum of the density on a bond between two like atoms of a non-metal or metalloid to those atoms.", "Electrons between the atoms, as in an electride, count as an atom's unless the density has a maximum there.", "The values leave out spin–orbit coupling."], "caution": "The crystal's structure or ground state is in some doubt; see the notes after the results.", "values": {"mean_charges_e": {"Sc": 1.64, "As": -1.76, "Te": -1.3}, "mean_basin_volumes_Å3": {"Sc": 11.4, "As": 30.5, "Te": 36.3}}, "structure": {"cell": {"a": 3.939, "c": 25.781}, "sites": [["Sc", "4e", 0, 0, 0.1751], ["Sc", "4f", "1/3", "2/3", 0.0585], ["As", "2a", 0, 0, 0], ["As", "4f", "1/3", "2/3", 0.6206], ["Te", "2c", "1/3", "2/3", 0.25]], "relaxed_in": "r²SCAN", "starting_structure": "a guess, made by putting other elements into another crystal's structure, and relaxing or resizing it with learned potentials"}, "ground_state": {"method": "r²SCAN", "program": "our DFT code", "energy_above_hull_meV_per_atom": 1, "magnetic_order": "none"}, "notes_on_the_results": {"notes": ["The remaining notes are on the crystal's structure and ground state.", "Learned potentials relaxed some other structures of this formula and put them higher, and DFT didn't calculate them, so one may still be lower."]}, "run_times": {"this_property": ["Our DFT code, r²SCAN single point with Bader charges (16 atoms, 338 k-points): 48 s on 4 vCPUs (AMD EPYC)."]}}